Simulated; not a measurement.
{"material": "P2₁/c LaVO₄(011) on P4₂/mnm GeO₂(101)", "family": "junctions of semiconductors and insulators", "design": {"substrate": "GeO2", "film": "LaVO4", "fit": 1}, "method": "One abrupt interface between two stoichiometric slabs in vacuum, at 0 K, with the film strained to the substrate. Indices are on the axes of each space group's standard setting. Each crystal was relaxed beforehand in r²SCAN+rVV10 in VASP. The learned potential PET-MAD ranked its faces and endings, and with D3 chose the arrangement, and but for magnetic metals and some other magnets set the film's thinning and inner displacements and each slab's far face, which DFT holds as they are. r²SCAN+rVV10 in our DFT code (PAW, 480 eV, dipole correction) relaxed up to 6 Å on each side of the interface, and the same atoms of each slab alone, for up to three pairs of endings. The values are those of the pair with the highest work of separation less the cost of its two cuts, which is the potential's less what the bare slabs gain in DFT. Band edges are those of the unstrained bulk crystals in HSE06, plus any spin–orbit shift from r²SCAN in VASP, lined up by the atoms' potentials in each slab's middle, and followed to the interface along any field there.", "check_against_measurements": {"summary": "The valence offsets were compared with published measurements on 103 pairs, whatever face was measured, and the conduction offsets on 40, many of them derived from measured gaps. They were 0.91 and 0.93 eV off (root mean square). Half of the valence offsets were within 0.38 eV, but 19 missed by over 1 eV, and the worst by 3.9 eV. Sorted afterwards, those with a face that is said to be made neutral by a partly filled plane, or with a warning of a field, did no better than predicting no change, and those with a gap of over 6 eV were about 1.2 eV off. The work and the dipole are unchecked. About a fifth of the library was added after this comparison: most of its magnets, ordered alloys and semimetals, every crystal of over 24 atoms, and those with Pr, Nd or a noble gas.", "properties": {"valence offset": {"bar": "missed, with a mean error in a change of 0.92 eV, against a bar of 0.35 and 1.76 for predicting no change", "least_change_taken_as_resolved": "0.95 eV"}, "conduction offset": {"bar": "missed, with a mean error in a change of 0.70 eV, against a bar of 0.35 and 1.42 for predicting no change", "least_change_taken_as_resolved": "0.95 eV"}}}, "warnings": ["Nothing tests how far the two crystals would react in time, or whether this interface could be grown. Other faces, endings or oxygen contents can give very different values."], "caution": "Some of these results are doubtful; see the notes after them.", "substrate": {"formula": "GeO2", "space_group": "P4_2/mnm", "lattice_lengths_A": [4.4, 4.4, 2.875], "face": "(101)", "cells_in_the_ending": 1, "outer_planes_before_relaxing": "O₂, Ge₂ at 0.7 Å, O₂ at 1.5 Å, O₂ at 2.4 Å", "on_the_relaxed_bare_face": "each element's outermost atom lies at a depth of 0.0 Å for O and 0.9 Å for Ge", "hse06_gap_eV": 3.75, "r2scan_rvv10_gap_without_spin_orbit_coupling_eV": 2.51, "spin_orbit_coupling_included": true, "bare_ionisation_energy_eV": 8.6, "bare_electron_affinity_eV": 4.85}, "film": {"formula": "LaVO4", "space_group": "P2_1/c", "lattice_lengths_A": [6.707, 7.258, 8.361], "face": "(011)", "cells_in_the_ending": 1, "outer_planes_before_relaxing": "O, O at 0.7 Å, LaV at 1.1 Å, O₃ at 1.8 Å", "on_the_relaxed_bare_face": "each element's outermost atom lies at a depth of 0.0 Å for O, 1.1 Å for V and 1.2 Å for La", "note": "The lattice lengths are the unstrained crystal's, and the bare levels the strained film's.", "hse06_gap_eV": 5.12, "r2scan_rvv10_gap_without_spin_orbit_coupling_eV": 3.9, "spin_orbit_coupling_included": true, "bare_ionisation_energy_eV": 8.11, "bare_electron_affinity_eV": 2.99}, "fit": "1 cell of LaVO₄(011) on 3 of GeO₂(101), with [100] along [1-1-1], in 69.4 Å² and 240 atoms; the film is strained by +3.2% and +0.9% in the plane and −1.3% along its normal", "values": {"valence_offset_eV": -0.41, "conduction_offset_eV": 0.96, "work_of_separation_J_per_m2": 1.05, "shortest_distance_across_A": 1.84, "interface_dipole_eV": -0.9, "alignment": "straddling (type I), with the lower conduction edge in GeO₂ and the higher valence edge in GeO₂"}, "standard_errors": {}, "definitions": {"valence_offset_eV": "The film's valence edge less the substrate's.", "conduction_offset_eV": "The film's conduction edge less the substrate's.", "work_of_separation_J_per_m2": "The energy to part the interface into two relaxed slabs, with the film still strained.", "shortest_distance_across_A": "The shortest distance between an atom of the substrate and one of the film.", "interface_dipole_eV": "How far joining raises the film's levels against the substrate's, from where a common vacuum level puts them."}, "search": ["the learned potential PET-MAD, with D3's dispersion, relaxed 32 placings, and has a work of separation of 0.93 J/m² for this one", "GeO₂ ends, before relaxing and in one cell of its face, in O₂, Ge₂ at 0.7 Å, O₂ at 1.5 Å, O₂ at 2.4 Å", "LaVO₄ ends, before relaxing and in one cell of its face, in O, O at 0.7 Å, LaV at 1.1 Å, O₃ at 1.8 Å"], "other_endings": [], "bonding": "shortest distance across 1.84 Å (O–Ge, the film's atom first); contacts within 1.17 times their covalent radii and 0.7 Å of both atoms' shortest: O–Ge 4.3 per nm² at 1.84–1.94 Å, V–O 2.9 per nm² at 2.07–2.13 Å, La–O 5.8 per nm² at 2.50–3.17 Å", "structure": {"cell_A": [[4.4, 5.256, 0.0], [-8.799, 5.256, 0.0], [0.0, 0.0, 53.76]], "symbols": "O O Ge Ge O O O O Ge Ge O O O O Ge Ge O O O O Ge Ge O O O O Ge Ge O O O O Ge Ge O O O O Ge Ge O O O O Ge Ge O O O O Ge Ge O O O O Ge Ge O O O O Ge Ge O O O O Ge Ge O O O O Ge Ge O O O O Ge Ge O O O O Ge Ge O O O O Ge Ge O O O O Ge Ge O O O O Ge Ge O O O O Ge Ge O O O O Ge Ge O O O O Ge Ge O O O O Ge Ge O O O O Ge Ge O O O O Ge Ge O O O O La V O O O O O O La V V La O O O O O O V La O O O O La V O O O O O O La V V La O O O O O O V La O O O O La V O O O O O O La V V La O O O O O O V La O O O O La V O O O O O O La V V La O O O O O O V La O O", "substrate_atoms": 144, "positions_from_the_learned_potential_A": [[-2.93, 9.56, 7.19], [-3.67, 6.93, 7.19], [-4.02, 5.46, 8.06], [-2.58, 8.08, 8.06], [-1.42, 6.88, 8.75], [-5.18, 4.26, 8.75], [-3.12, 8.27, 9.79], [-3.48, 5.64, 9.79], [-4.44, 9.43, 10.48], [-2.16, 6.8, 10.48], [-1.32, 5.31, 11.23], [-0.88, 7.94, 11.23], [-3.05, 6.73, 12.15], [-3.55, 9.36, 12.15], [-4.4, 7.86, 12.89], [-6.6, 5.24, 12.89], [-5.74, 3.73, 13.62], [-0.86, 6.36, 13.62], [-7.46, 5.17, 14.56], [-3.54, 7.79, 14.56], [-4.4, 6.29, 15.29], [-2.2, 8.92, 15.29], [-1.34, 7.42, 16.03], [-5.26, 4.79, 16.03], [-3.06, 8.85, 16.96], [-3.54, 6.22, 16.96], [-4.4, 9.97, 17.7], [-2.2, 7.35, 17.7], [-1.34, 5.84, 18.44], [-5.26, 3.22, 18.44], [-3.06, 7.28, 19.37], [-3.54, 9.9, 19.37], [-4.4, 8.4, 20.11], [-2.2, 5.77, 20.11], [-5.75, 4.29, 20.86], [-0.83, 6.89, 20.84], [-3.07, 5.71, 21.79], [-3.55, 8.33, 21.77], [-4.41, 6.84, 22.52], [-6.65, 4.24, 22.51], [-1.29, 7.97, 23.12], [-0.9, 5.35, 23.19], [-3.12, 9.33, 24.13], [-3.54, 6.77, 24.27], [-4.44, 5.17, 24.95], [-2.02, 7.77, 24.72], [-1.33, 6.43, 25.68], [-5.53, 3.8, 25.61], [1.47, 4.31, 7.19], [0.73, 1.68, 7.19], [-8.42, 5.46, 8.06], [1.81, 2.83, 8.06], [-5.82, 6.88, 8.75], [-5.18, 9.51, 8.75], [1.28, 3.01, 9.79], [-7.88, 5.64, 9.79], [-0.04, 4.18, 10.48], [-6.56, 6.8, 10.48], [-5.72, 5.31, 11.23], [-5.28, 7.94, 11.23], [-7.45, 6.73, 12.15], [0.85, 4.1, 12.15], [0.0, 2.61, 12.89], [2.2, 5.24, 12.89], [3.06, 3.73, 13.62], [-5.26, 6.36, 13.62], [1.34, 5.17, 14.56], [0.86, 2.54, 14.56], [-0.0, 1.04, 15.29], [2.2, 3.66, 15.29], [-5.74, 7.42, 16.03], [3.54, 4.79, 16.03], [1.34, 3.59, 16.96], [-7.94, 6.22, 16.96], [-0.0, 4.72, 17.7], [-6.6, 7.35, 17.7], [-5.74, 5.84, 18.44], [-5.26, 8.47, 18.44], [1.34, 2.02, 19.37], [0.86, 4.65, 19.37], [0.0, 3.15, 20.11], [-6.6, 5.77, 20.11], [3.06, 4.29, 20.86], [-5.26, 6.9, 20.85], [-7.47, 5.72, 21.79], [0.85, 3.09, 21.8], [0.01, 1.57, 22.53], [2.19, 4.23, 22.53], [-5.77, 7.97, 23.2], [-5.26, 5.35, 23.27], [1.28, 4.14, 24.26], [0.81, 1.53, 24.25], [4.34, 5.21, 25.03], [-6.56, 7.89, 24.85], [-5.8, 6.52, 25.68], [-5.32, 8.98, 25.65], [-2.93, 4.31, 7.19], [0.73, 6.93, 7.19], [0.38, 5.46, 8.06], [-2.58, 2.83, 8.06], [-1.42, 1.63, 8.75], [-0.78, 4.26, 8.75], [-3.12, 3.01, 9.79], [0.92, 5.64, 9.79], [-4.44, 4.18, 10.48], [-2.16, 1.55, 10.48], [3.08, 5.31, 11.23], [-0.88, 2.69, 11.23], [1.35, 6.73, 12.15], [-3.55, 4.1, 12.15], [0.0, 7.86, 12.89], [-2.2, 5.24, 12.89], [-1.34, 3.73, 13.62], [-0.86, 1.11, 13.62], [-3.06, 5.17, 14.56], [-3.54, 2.54, 14.56], [0.0, 6.29, 15.29], [-2.2, 3.66, 15.29], [-1.34, 2.16, 16.03], [-0.86, 4.79, 16.03], [-3.06, 3.59, 16.96], [0.86, 6.22, 16.96], [-4.4, 4.72, 17.7], [-2.2, 2.09, 17.7], [3.06, 5.84, 18.44], [-0.86, 3.22, 18.44], [-3.06, 2.02, 19.37], [-3.54, 4.65, 19.37], [-4.4, 3.15, 20.11], [2.2, 5.77, 20.11], [-1.36, 4.28, 20.85], [-0.85, 1.65, 20.85], [1.35, 5.71, 21.79], [-3.53, 3.07, 21.77], [0.06, 6.83, 22.5], [-2.25, 4.21, 22.5], [-1.35, 2.71, 23.2], [3.5, 5.36, 23.31], [-3.09, 4.08, 24.23], [0.86, 6.74, 24.26], [-0.26, 5.2, 24.88], [-2.0, 2.55, 24.88], [-1.34, 1.17, 25.85], [-0.94, 3.78, 25.71], [-1.12, 2.57, 46.57], [1.61, 3.19, 45.78], [2.09, 6.0, 45.35], [-0.06, 3.21, 45.43], [-6.75, 5.21, 44.99], [-0.28, 4.9, 44.98], [-3.96, 2.44, 44.7], [-5.07, 9.63, 44.64], [-0.36, 2.05, 44.19], [-3.85, 5.36, 44.19], [-5.7, 7.17, 44.06], [-3.47, 9.7, 44.0], [-3.8, 3.74, 43.59], [-1.55, 6.25, 43.37], [-3.24, 8.0, 43.73], [1.93, 6.0, 43.03], [-2.25, 3.78, 42.87], [-7.81, 5.3, 42.51], [1.67, 3.22, 42.41], [-5.06, 3.36, 42.47], [1.54, 4.83, 41.86], [-0.59, 2.06, 41.84], [-5.21, 6.42, 41.78], [-0.11, 5.09, 41.46], [-2.46, 6.58, 41.06], [2.67, 5.32, 40.69], [-6.37, 4.36, 40.64], [-4.08, 6.8, 40.56], [-1.95, 3.11, 40.07], [-4.13, 8.43, 39.99], [0.78, 0.96, 39.92], [-0.39, 7.92, 39.61], [-4.45, 5.61, 39.4], [0.88, 3.67, 39.22], [-1.03, 5.4, 39.14], [-3.21, 2.67, 38.98], [0.99, 2.07, 38.62], [3.21, 4.6, 38.46], [1.3, 6.32, 38.38], [-6.57, 4.39, 38.2], [-6.23, 7.34, 37.98], [-3.0, 3.79, 37.69], [-2.49, 6.83, 37.61], [-0.27, 1.63, 37.53], [-2.54, 8.46, 37.03], [-4.66, 5.64, 36.96], [-0.52, 4.7, 36.85], [-4.16, 8.74, 36.55], [2.27, 4.82, 36.15], [-5.76, 3.61, 35.86], [-1.63, 2.67, 35.75], [0.65, 5.11, 35.67], [-6.01, 6.67, 35.18], [0.6, 6.74, 35.1], [-3.28, 4.52, 35.03], [-0.06, 0.97, 34.72], [0.28, 3.92, 34.51], [-3.19, 7.24, 34.33], [-5.1, 8.97, 34.25], [-7.28, 6.23, 34.09], [-3.07, 5.64, 33.73], [-0.85, 8.17, 33.57], [-7.17, 4.63, 33.49], [-1.84, 2.7, 33.31], [-1.49, 5.65, 33.1], [1.74, 2.1, 32.8], [2.24, 5.14, 32.72], [-4.33, 5.2, 32.64], [-2.21, 1.5, 32.14], [0.07, 3.93, 32.05], [-4.58, 8.29, 32.05], [0.56, 6.98, 31.66], [-1.8, 8.42, 31.27], [-1.13, 1.85, 30.89], [-5.7, 6.27, 30.85], [-3.44, 8.77, 30.87], [-1.22, 4.89, 30.34], [-7.88, 5.13, 30.34], [1.46, 3.07, 30.16], [-4.02, 4.6, 29.87], [-3.93, 7.59, 29.73], [1.28, 5.64, 28.81], [-0.32, 7.35, 29.38], [-2.46, 4.67, 29.18], [1.71, 3.96, 28.7], [-0.65, 1.37, 28.41], [-2.37, 3.09, 28.46], [-5.95, 6.28, 28.35], [3.37, 4.16, 28.39], [-2.15, 6.11, 28.3], [-1.84, 8.88, 28.1], [0.94, 3.05, 27.51], [-6.1, 5.04, 27.19], [-4.05, 7.64, 27.39], [-7.83, 5.14, 26.63], [-4.15, 5.28, 26.75]], "relaxed_positions_A": [[-2.93, 9.56, 7.19], [-3.67, 6.93, 7.19], [-4.02, 5.46, 8.06], [-2.58, 8.08, 8.06], [-1.42, 6.88, 8.75], [-5.18, 4.26, 8.75], [-3.12, 8.27, 9.79], [-3.48, 5.64, 9.79], [-4.44, 9.43, 10.48], [-2.16, 6.8, 10.48], [-1.32, 5.31, 11.23], [-0.88, 7.94, 11.23], [-3.05, 6.73, 12.15], [-3.55, 9.36, 12.15], [-4.4, 7.86, 12.89], [-6.6, 5.24, 12.89], [-5.74, 3.73, 13.62], [-0.86, 6.36, 13.62], [-7.46, 5.17, 14.56], [-3.54, 7.79, 14.56], [-4.4, 6.29, 15.29], [-2.2, 8.92, 15.29], [-1.34, 7.42, 16.03], [-5.26, 4.79, 16.03], [-3.06, 8.85, 16.96], [-3.54, 6.22, 16.96], [-4.4, 9.97, 17.7], [-2.2, 7.35, 17.7], [-1.34, 5.84, 18.44], [-5.26, 3.22, 18.44], [-3.06, 7.28, 19.37], [-3.54, 9.9, 19.37], [-4.4, 8.4, 20.11], [-2.2, 5.77, 20.11], [-5.75, 4.28, 20.84], [-0.82, 6.88, 20.82], [-3.08, 5.72, 21.79], [-3.55, 8.33, 21.77], [-4.45, 6.87, 22.54], [-6.63, 4.24, 22.49], [-1.27, 7.96, 23.09], [-0.9, 5.35, 23.18], [-3.1, 9.32, 24.09], [-3.52, 6.76, 24.26], [-4.44, 5.16, 24.92], [-2.0, 7.75, 24.67], [-1.31, 6.43, 25.64], [-5.53, 3.77, 25.58], [1.47, 4.31, 7.19], [0.73, 1.68, 7.19], [-8.42, 5.46, 8.06], [1.81, 2.83, 8.06], [-5.82, 6.88, 8.75], [-5.18, 9.51, 8.75], [1.28, 3.01, 9.79], [-7.88, 5.64, 9.79], [-0.04, 4.18, 10.48], [-6.56, 6.8, 10.48], [-5.72, 5.31, 11.23], [-5.28, 7.94, 11.23], [-7.45, 6.73, 12.15], [0.85, 4.1, 12.15], [0.0, 2.61, 12.89], [2.2, 5.24, 12.89], [3.06, 3.73, 13.62], [-5.26, 6.36, 13.62], [1.34, 5.17, 14.56], [0.86, 2.54, 14.56], [0.0, 1.04, 15.29], [2.2, 3.66, 15.29], [-5.74, 7.42, 16.03], [3.54, 4.79, 16.03], [1.34, 3.59, 16.96], [-7.94, 6.22, 16.96], [0.0, 4.72, 17.7], [-6.6, 7.35, 17.7], [-5.74, 5.84, 18.44], [-5.26, 8.47, 18.44], [1.34, 2.02, 19.37], [0.86, 4.65, 19.37], [0.0, 3.15, 20.11], [-6.6, 5.77, 20.11], [3.05, 4.27, 20.85], [-5.27, 6.91, 20.85], [-7.47, 5.72, 21.77], [0.85, 3.09, 21.79], [0.02, 1.57, 22.53], [2.21, 4.19, 22.55], [-5.8, 7.95, 23.27], [-5.24, 5.33, 23.23], [1.27, 4.16, 24.26], [0.81, 1.51, 24.25], [4.37, 5.19, 24.98], [-6.66, 7.92, 25.05], [-5.74, 6.45, 25.63], [-5.25, 8.97, 25.63], [-2.93, 4.31, 7.19], [0.73, 6.93, 7.19], [0.38, 5.46, 8.06], [-2.58, 2.83, 8.06], [-1.42, 1.63, 8.75], [-0.78, 4.26, 8.75], [-3.12, 3.01, 9.79], [0.92, 5.64, 9.79], [-4.44, 4.18, 10.48], [-2.16, 1.55, 10.48], [3.08, 5.31, 11.23], [-0.88, 2.69, 11.23], [1.35, 6.73, 12.15], [-3.55, 4.1, 12.15], [0.0, 7.86, 12.89], [-2.2, 5.24, 12.89], [-1.34, 3.73, 13.62], [-0.86, 1.11, 13.62], [-3.06, 5.17, 14.56], [-3.54, 2.54, 14.56], [0.0, 6.29, 15.29], [-2.2, 3.66, 15.29], [-1.34, 2.16, 16.03], [-0.86, 4.79, 16.03], [-3.06, 3.59, 16.96], [0.86, 6.22, 16.96], [-4.4, 4.72, 17.7], [-2.2, 2.09, 17.7], [3.06, 5.84, 18.44], [-0.86, 3.22, 18.44], [-3.06, 2.02, 19.37], [-3.54, 4.65, 19.37], [-4.4, 3.15, 20.11], [2.2, 5.77, 20.11], [-1.36, 4.27, 20.84], [-0.85, 1.64, 20.85], [1.36, 5.69, 21.79], [-3.52, 3.07, 21.76], [0.08, 6.81, 22.49], [-2.25, 4.21, 22.5], [-1.34, 2.71, 23.19], [3.51, 5.35, 23.28], [-3.09, 4.08, 24.21], [0.87, 6.75, 24.25], [-0.24, 5.17, 24.86], [-2.0, 2.53, 24.87], [-1.31, 1.16, 25.82], [-0.97, 3.78, 25.7], [-1.12, 2.39, 46.39], [1.61, 3.02, 45.6], [2.09, 5.83, 45.17], [-0.06, 3.04, 45.25], [-6.75, 5.04, 44.81], [-0.29, 4.73, 44.8], [-3.96, 2.26, 44.52], [-5.07, 9.46, 44.46], [-0.36, 1.88, 44.01], [-3.85, 5.19, 44.01], [-5.7, 7.0, 43.88], [-3.47, 9.52, 43.82], [-3.8, 3.57, 43.41], [-1.55, 6.08, 43.19], [-3.24, 7.83, 43.55], [1.93, 5.83, 42.86], [-2.25, 3.61, 42.69], [-7.81, 5.13, 42.33], [1.67, 3.05, 42.23], [-5.06, 3.19, 42.29], [1.54, 4.66, 41.68], [-0.59, 1.89, 41.66], [-5.21, 6.25, 41.6], [-0.11, 4.92, 41.29], [-2.46, 6.4, 40.88], [2.67, 5.15, 40.51], [-6.37, 4.18, 40.46], [-4.08, 6.62, 40.38], [-1.95, 2.94, 39.89], [-4.13, 8.26, 39.81], [0.78, 0.78, 39.74], [-0.39, 7.75, 39.43], [-4.45, 5.44, 39.22], [0.88, 3.5, 39.04], [-1.03, 5.23, 38.96], [-3.21, 2.49, 38.8], [0.99, 1.9, 38.44], [3.21, 4.43, 38.28], [1.3, 6.15, 38.2], [-6.57, 4.22, 38.02], [-6.23, 7.17, 37.81], [-3.0, 3.62, 37.51], [-2.49, 6.65, 37.43], [-0.27, 1.46, 37.35], [-2.54, 8.28, 36.86], [-4.66, 5.47, 36.78], [-0.52, 4.53, 36.67], [-4.16, 8.57, 36.37], [2.27, 4.65, 35.98], [-5.77, 3.44, 35.68], [-1.63, 2.49, 35.58], [0.65, 4.93, 35.49], [-6.01, 6.5, 35.01], [0.6, 6.57, 34.92], [-3.28, 4.35, 34.85], [-0.06, 0.8, 34.55], [0.28, 3.75, 34.33], [-3.19, 7.07, 34.15], [-5.1, 8.79, 34.07], [-7.28, 6.06, 33.91], [-3.07, 5.47, 33.55], [-0.85, 7.99, 33.39], [-7.17, 4.46, 33.31], [-1.84, 2.53, 33.13], [-1.49, 5.48, 32.92], [1.74, 1.93, 32.62], [2.24, 4.96, 32.54], [-4.33, 5.02, 32.46], [-2.22, 1.33, 31.97], [0.05, 3.76, 31.87], [-4.58, 8.12, 31.88], [0.56, 6.8, 31.46], [-1.78, 8.3, 31.11], [-1.15, 1.68, 30.71], [-5.62, 6.05, 30.72], [-3.42, 8.64, 30.72], [-1.21, 4.82, 30.19], [-7.85, 5.01, 30.22], [1.04, 3.0, 29.52], [-3.98, 4.46, 29.69], [-3.9, 7.45, 29.59], [1.15, 5.5, 28.2], [-0.3, 7.25, 29.19], [-2.41, 4.58, 29.0], [1.69, 3.89, 28.2], [-0.52, 1.28, 28.28], [-2.25, 2.99, 28.3], [-5.97, 6.25, 28.3], [3.35, 4.1, 28.4], [-2.11, 6.03, 28.16], [-1.84, 8.83, 28.06], [1.32, 2.91, 26.78], [-6.07, 5.0, 27.15], [-4.0, 7.57, 27.28], [-7.81, 5.13, 26.6], [-4.14, 5.2, 26.74]], "largest_force_eV_per_A": 0.076}, "notes_on_the_results": {"warnings": ["The joined cell has rearranged, moving an atom of O in LaVO₄ by 1.3 Å, and another search could end elsewhere."]}, "run_times": ["structure search with the learned potential PET-MAD and D3 (240 atoms): 1,174 s on 16 vCPUs (AMD EPYC).", "r²SCAN+rVV10 potentials and edges of a bulk crystal in our DFT code, 2 runs (6 to 24 atoms): 4 to 20 s each on 16 vCPUs (AMD EPYC).", "HSE06 band edges of a bulk crystal in our DFT code (6 atoms): 5 s on 16 vCPUs (AMD EPYC).", "HSE06 band edges of a bulk crystal in our DFT code (24 atoms): 9 s on 60 vCPUs (AMD EPYC).", "r²SCAN+rVV10 relaxation of a slab in our DFT code, 4 runs (96 to 240 atoms): 143 to 3,745 s each on 16 vCPUs (Intel Xeon).", "r²SCAN+rVV10 single point of a slab in our DFT code, 3 runs (96 to 240 atoms): 90 to 324 s each on 16 vCPUs (Intel Xeon)."]}